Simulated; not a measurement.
{"material": "Pm-3m LaAlO₃(110) on R-3m RbTmO₂(10-14)", "family": "junctions of semiconductors and insulators", "design": {"substrate": "RbTmO2", "film": "LaAlO3 Pm-3m", "fit": 1}, "method": "One abrupt interface between two stoichiometric slabs in vacuum, at 0 K, with the film strained to the substrate. Indices are on the axes of each space group's standard setting. Each crystal was relaxed beforehand in r²SCAN+rVV10 in VASP. The learned potential PET-MAD ranked its faces and endings, and with D3 chose the arrangement, and but for magnetic metals and some other magnets set the film's thinning and inner displacements and each slab's far face, which DFT holds as they are. r²SCAN+rVV10 in our DFT code (PAW, 480 eV, dipole correction) relaxed up to 6 Å on each side of the interface, and the same atoms of each slab alone, for up to three pairs of endings. The values are those of the pair with the highest work of separation less the cost of its two cuts, which is the potential's less what the bare slabs gain in DFT. Band edges are those of the unstrained bulk crystals in HSE06, plus any spin–orbit shift from r²SCAN in VASP, lined up by the atoms' potentials in each slab's middle, and followed to the interface along any field there.", "check_against_measurements": {"summary": "The valence offsets were compared with published measurements on 103 pairs, whatever face was measured, and the conduction offsets on 40, many of them derived from measured gaps. They were 0.91 and 0.93 eV off (root mean square). Half of the valence offsets were within 0.38 eV, but 19 missed by over 1 eV, and the worst by 3.9 eV. Sorted afterwards, those with a face that is said to be made neutral by a partly filled plane, or with a warning of a field, did no better than predicting no change, and those with a gap of over 6 eV were about 1.2 eV off. The work and the dipole are unchecked. About a fifth of the library was added after this comparison: most of its magnets, ordered alloys and semimetals, every crystal of over 24 atoms, and those with Pr, Nd or a noble gas.", "properties": {"valence offset": {"bar": "missed, with a mean error in a change of 0.92 eV, against a bar of 0.35 and 1.76 for predicting no change", "least_change_taken_as_resolved": "0.95 eV"}, "conduction offset": {"bar": "missed, with a mean error in a change of 0.70 eV, against a bar of 0.35 and 1.42 for predicting no change", "least_change_taken_as_resolved": "0.95 eV"}}}, "known_limit": "Where our DFT code holds a lanthanide's 4f shell in the core, it uses pslibrary's PAW files with an added f projector. That projector was set by agreement with VASP, so a repeat in VASP isn't wholly independent.", "warnings": ["The 4f electrons of Tm are held in the core, as for a trivalent atom, by pslibrary's PAW files with an added f projector that was set by agreement with VASP.", "Nothing tests how far the two crystals would react in time, or whether this interface could be grown. Other faces, endings or oxygen contents can give very different values."], "caution": "Some of these results are doubtful; see the notes after them.", "substrate": {"formula": "RbTmO2", "space_group": "R-3m", "lattice_lengths_A": [3.403, 3.403, 19.381], "face": "(10-14)", "cells_in_the_ending": 1, "outer_planes_before_relaxing": "RbTmO, O at 0.5 Å, RbTmO at 2.7 Å", "on_the_relaxed_bare_face": "each element's outermost atom lies at a depth of 0.0 Å for Rb, 0.3 Å for O and 0.5 Å for Tm", "hse06_gap_eV": 5.12, "r2scan_rvv10_gap_without_spin_orbit_coupling_eV": 4.12, "spin_orbit_coupling_included": true, "bare_ionisation_energy_eV": 4.72, "bare_electron_affinity_eV": -0.4}, "film": {"formula": "LaAlO3", "space_group": "Pm-3m", "lattice_lengths_A": [3.775, 3.775, 3.775], "face": "(110)", "cells_in_the_ending": 1, "outer_planes_before_relaxing": "O, LaAlO at 1.3 Å, O₂ at 2.7 Å (the cut goes through a plane of O₂, and leaves it partly filled, with O)", "on_the_relaxed_bare_face": "each element's outermost atom lies at a depth of 0.0 Å for O, 0.9 Å for La and 1.1 Å for Al", "note": "The lattice lengths are the unstrained crystal's, and the bare levels the strained film's.", "hse06_gap_eV": 4.87, "r2scan_rvv10_gap_without_spin_orbit_coupling_eV": 4.0, "spin_orbit_coupling_included": true, "bare_ionisation_energy_eV": 7.38, "bare_electron_affinity_eV": 2.51}, "fit": "4 cells of LaAlO₃(110) on 3 of RbTmO₂(10-14), with [001] along [20-2-1], in 77.2 Å² and 236 atoms; the film is strained by +0.2% and −4.4% in the plane and +0.9% along its normal", "values": {"valence_offset_eV": -0.36, "conduction_offset_eV": -0.61, "work_of_separation_J_per_m2": 0.95, "shortest_distance_across_A": 2.29, "interface_dipole_eV": 2.3, "alignment": "staggered (type II), with the lower conduction edge in LaAlO₃ and the higher valence edge in RbTmO₂"}, "standard_errors": {}, "definitions": {"valence_offset_eV": "The film's valence edge less the substrate's.", "conduction_offset_eV": "The film's conduction edge less the substrate's.", "work_of_separation_J_per_m2": "The energy to part the interface into two relaxed slabs, with the film still strained.", "shortest_distance_across_A": "The shortest distance between an atom of the substrate and one of the film.", "interface_dipole_eV": "How far joining raises the film's levels against the substrate's, from where a common vacuum level puts them."}, "search": ["the learned potential PET-MAD, with D3's dispersion, relaxed 32 placings, and has a work of separation of 1.06 J/m² for this one", "RbTmO₂ ends, before relaxing and in one cell of its face, in RbTmO, O at 0.5 Å, RbTmO at 2.7 Å", "LaAlO₃ ends, before relaxing and in one cell of its face, in O, LaAlO at 1.3 Å, O₂ at 2.7 Å (the cut goes through a plane of O₂, and leaves it partly filled, with O)", "the potential has no spin, and was given Y in place of Tm"], "other_endings": [], "bonding": "shortest distance across 2.29 Å (O–Tm, the film's atom first); contacts within 1.17 times their covalent radii and 0.7 Å of both atoms' shortest: O–Tm 2.6 per nm² at 2.29–2.41 Å, La–O 2.6 per nm² at 2.36–2.38 Å, O–Rb 3.9 per nm² at 2.60–3.30 Å, Al–Rb 1.3 per nm² at 3.50 Å, La–Rb 1.3 per nm² at 3.91 Å", "structure": {"cell_A": [[0.0, 7.562, 0.0], [-10.21, 0.0, 0.0], [0.0, 0.0, 53.76]], "symbols": "O Rb Tm O O Rb Tm O O Rb Tm O O Rb Tm O O Rb Tm O O Rb Tm O O Rb Tm O O Rb Tm O O Rb Tm O O Rb Tm O O Rb Tm O O Rb Tm O O Rb Tm O O Rb Tm O O Rb Tm O O Rb Tm O O Rb Tm O O Rb Tm O O Rb Tm O O Rb Tm O O Rb Tm O O Rb Tm O O Rb Tm O O Rb Tm O O La Al O O O La Al O O O La Al O O O La Al O O O La Al O O O La Al O O O La Al O O O La Al O O O La Al O O O La Al O O O La Al O O O La Al O O O La Al O O O La Al O O O La Al O O O La Al O O O La Al O O O La Al O O O La Al O O O La Al O O O La Al O O O La Al O O O La Al O O O La Al O O O La Al O O O La Al O O O La Al O O O La Al O O", "substrate_atoms": 96, "positions_from_the_learned_potential_A": [[-6.81, 6.62, 7.64], [-5.1, 4.29, 7.33], [-5.11, 0.46, 7.92], [-3.4, 2.03, 8.03], [-5.11, 0.63, 10.1], [-6.8, 5.85, 10.31], [-6.81, 2.18, 10.31], [-5.11, 3.64, 10.6], [-6.81, 2.21, 12.67], [-5.1, 7.46, 12.92], [-5.1, 3.68, 12.92], [-3.4, 5.15, 13.18], [-5.1, 3.75, 15.18], [-6.81, 1.43, 15.44], [-6.81, 5.22, 15.44], [-5.1, 6.69, 15.69], [-6.81, 5.28, 17.7], [-5.1, 2.97, 17.96], [-5.1, 6.75, 17.96], [-3.4, 0.66, 18.21], [-5.1, 6.81, 20.22], [-6.81, 4.5, 20.47], [-6.81, 0.72, 20.47], [-5.1, 2.19, 20.73], [-6.81, 0.77, 22.78], [-5.1, 6.07, 23.03], [-5.09, 2.23, 23.02], [-3.38, 3.75, 23.34], [-5.18, 2.3, 25.26], [-6.68, 0.19, 26.08], [-6.76, 3.87, 25.41], [-5.09, 5.26, 25.6], [-3.41, 6.62, 7.64], [-1.69, 4.29, 7.33], [-1.7, 0.46, 7.92], [-0.0, 2.03, 8.03], [-1.7, 0.63, 10.1], [-3.4, 5.85, 10.31], [-3.4, 2.18, 10.31], [-1.7, 3.64, 10.6], [-3.4, 2.21, 12.67], [-1.7, 7.46, 12.92], [-1.7, 3.68, 12.92], [-0.0, 5.15, 13.18], [-1.7, 3.75, 15.18], [-3.4, 1.43, 15.44], [-3.4, 5.22, 15.44], [-1.7, 6.69, 15.69], [-3.4, 5.28, 17.7], [-1.7, 2.97, 17.96], [-1.7, 6.75, 17.96], [-0.0, 0.66, 18.21], [-1.7, 6.81, 20.22], [-3.4, 4.5, 20.47], [-3.4, 0.72, 20.47], [-1.7, 2.19, 20.73], [-3.39, 0.77, 22.79], [-1.7, 6.06, 23.14], [-1.69, 2.28, 23.11], [-0.0, 3.81, 23.48], [-1.69, 2.31, 25.41], [-3.44, 0.05, 25.6], [-3.51, 3.73, 25.68], [-1.87, 5.1, 26.51], [-0.0, 6.62, 7.64], [-8.5, 4.29, 7.33], [-8.51, 0.46, 7.92], [-6.81, 2.03, 8.03], [-8.51, 0.63, 10.1], [-10.21, 5.85, 10.31], [-0.0, 2.18, 10.31], [-8.51, 3.64, 10.6], [-10.21, 2.21, 12.67], [-8.51, 7.46, 12.92], [-8.51, 3.68, 12.92], [-6.81, 5.15, 13.18], [-8.51, 3.75, 15.18], [-10.21, 1.43, 15.44], [-10.21, 5.22, 15.44], [-8.51, 6.69, 15.69], [-10.21, 5.28, 17.7], [-8.51, 2.97, 17.96], [-8.51, 6.75, 17.96], [-6.81, 0.66, 18.21], [-8.51, 6.81, 20.22], [-10.21, 4.5, 20.47], [-10.21, 0.72, 20.47], [-8.51, 2.19, 20.73], [-0.01, 0.76, 22.81], [-8.49, 6.13, 23.21], [-8.53, 2.24, 23.08], [-6.84, 3.79, 23.24], [-8.47, 2.32, 25.34], [-0.05, 0.04, 25.84], [-10.18, 3.69, 25.85], [-8.38, 5.25, 26.2], [-4.01, 7.36, 46.43], [-3.09, 5.47, 45.46], [-5.45, 7.36, 45.31], [-5.72, 5.47, 45.51], [-6.92, 7.36, 44.18], [-4.41, 7.36, 43.86], [-5.58, 5.47, 42.65], [-3.01, 7.36, 42.7], [-3.0, 5.47, 42.68], [-4.23, 7.36, 41.27], [-6.8, 7.36, 41.39], [-8.12, 5.47, 39.99], [-5.57, 7.36, 39.99], [-5.56, 5.47, 39.99], [-6.84, 7.36, 38.65], [-4.29, 7.36, 38.65], [-5.56, 5.47, 37.3], [-8.12, 7.36, 37.3], [-8.12, 5.47, 37.3], [-4.29, 7.36, 35.95], [-6.84, 7.36, 35.95], [-8.12, 5.47, 34.6], [-5.57, 7.36, 34.6], [-5.56, 5.47, 34.61], [-6.77, 7.34, 33.18], [-4.22, 7.42, 33.34], [-5.6, 5.46, 31.88], [-8.11, 7.32, 31.9], [-8.18, 5.47, 32.0], [-4.46, 7.44, 30.77], [-7.0, 7.24, 30.32], [-8.22, 5.43, 28.56], [-5.46, 7.31, 29.31], [-5.59, 5.46, 29.02], [-4.08, 7.46, 28.13], [-9.12, 7.36, 46.43], [-8.19, 5.47, 45.46], [-0.35, 7.36, 45.31], [-0.62, 5.47, 45.51], [-1.82, 7.36, 44.18], [-9.51, 7.36, 43.86], [-0.48, 5.47, 42.65], [-8.11, 7.36, 42.7], [-8.11, 5.47, 42.68], [-9.34, 7.36, 41.27], [-1.69, 7.36, 41.39], [-3.01, 5.47, 39.99], [-0.46, 7.36, 39.99], [-0.46, 5.47, 39.99], [-1.74, 7.36, 38.65], [-9.39, 7.36, 38.65], [-0.46, 5.47, 37.3], [-3.01, 7.36, 37.3], [-3.01, 5.47, 37.3], [-9.39, 7.36, 35.95], [-1.74, 7.36, 35.95], [-3.01, 5.47, 34.6], [-0.46, 7.36, 34.6], [-0.46, 5.47, 34.61], [-1.67, 7.34, 33.18], [-9.31, 7.41, 33.35], [-0.48, 5.47, 31.9], [-3.02, 7.31, 31.89], [-3.09, 5.46, 32.02], [-9.56, 7.46, 30.82], [-1.9, 7.2, 30.36], [-2.92, 5.48, 28.6], [-0.35, 7.36, 29.39], [-0.39, 5.49, 29.2], [-9.19, 7.49, 28.19], [-4.01, 3.58, 46.43], [-3.09, 1.69, 45.46], [-5.45, 3.58, 45.31], [-5.72, 1.69, 45.51], [-6.92, 3.58, 44.18], [-4.41, 3.58, 43.86], [-5.58, 1.69, 42.65], [-3.01, 3.58, 42.7], [-3.0, 1.69, 42.68], [-4.23, 3.58, 41.27], [-6.8, 3.58, 41.39], [-8.12, 1.69, 39.99], [-5.57, 3.58, 39.99], [-5.56, 1.69, 39.99], [-6.84, 3.58, 38.65], [-4.29, 3.58, 38.65], [-5.56, 1.69, 37.3], [-8.12, 3.58, 37.3], [-8.12, 1.69, 37.3], [-4.29, 3.58, 35.95], [-6.84, 3.58, 35.95], [-8.12, 1.69, 34.6], [-5.57, 3.58, 34.6], [-5.56, 1.69, 34.61], [-6.79, 3.6, 33.19], [-4.24, 3.51, 33.31], [-5.56, 1.69, 32.01], [-8.12, 3.62, 31.89], [-8.01, 1.69, 31.88], [-4.43, 3.49, 30.71], [-6.98, 3.7, 30.32], [-8.2, 1.7, 29.33], [-5.45, 3.6, 29.26], [-5.82, 1.69, 29.08], [-4.05, 3.47, 28.02], [-9.12, 3.58, 46.43], [-8.19, 1.69, 45.46], [-0.35, 3.58, 45.31], [-0.62, 1.69, 45.51], [-1.82, 3.58, 44.18], [-9.51, 3.58, 43.86], [-0.48, 1.69, 42.65], [-8.11, 3.58, 42.7], [-8.11, 1.69, 42.68], [-9.34, 3.58, 41.27], [-1.69, 3.58, 41.39], [-3.01, 1.69, 39.99], [-0.46, 3.58, 39.99], [-0.46, 1.69, 39.99], [-1.74, 3.58, 38.65], [-9.39, 3.58, 38.65], [-0.46, 1.69, 37.3], [-3.01, 3.58, 37.3], [-3.01, 1.69, 37.3], [-9.39, 3.58, 35.95], [-1.74, 3.58, 35.95], [-3.01, 1.69, 34.6], [-0.46, 3.58, 34.6], [-0.46, 1.69, 34.61], [-1.69, 3.6, 33.2], [-9.34, 3.52, 33.32], [-0.45, 1.69, 32.04], [-3.03, 3.62, 31.89], [-2.92, 1.69, 31.86], [-9.52, 3.48, 30.74], [-1.9, 3.73, 30.36], [-3.1, 1.67, 29.31], [-0.41, 3.56, 29.36], [-0.72, 1.66, 29.25], [-9.45, 3.41, 28.02]], "relaxed_positions_A": [[-6.81, 6.62, 7.64], [-5.1, 4.29, 7.33], [-5.11, 0.46, 7.92], [-3.4, 2.03, 8.03], [-5.11, 0.63, 10.1], [-6.8, 5.85, 10.31], [-6.81, 2.18, 10.31], [-5.11, 3.64, 10.6], [-6.81, 2.21, 12.67], [-5.1, 7.46, 12.92], [-5.1, 3.68, 12.92], [-3.4, 5.15, 13.18], [-5.1, 3.75, 15.18], [-6.81, 1.43, 15.44], [-6.81, 5.22, 15.44], [-5.1, 6.69, 15.69], [-6.81, 5.28, 17.7], [-5.1, 2.97, 17.96], [-5.1, 6.75, 17.96], [-3.4, 0.66, 18.21], [-5.1, 6.81, 20.22], [-6.81, 4.5, 20.47], [-6.81, 0.72, 20.47], [-5.1, 2.19, 20.73], [-6.81, 0.79, 22.73], [-5.1, 6.06, 22.96], [-5.09, 2.21, 22.95], [-3.38, 3.7, 23.28], [-5.17, 2.28, 25.15], [-6.69, 0.15, 25.92], [-6.75, 3.81, 25.27], [-5.1, 5.17, 25.49], [-3.41, 6.62, 7.64], [-1.69, 4.29, 7.33], [-1.7, 0.46, 7.92], [-0.0, 2.03, 8.03], [-1.7, 0.63, 10.1], [-3.4, 5.85, 10.31], [-3.4, 2.18, 10.31], [-1.7, 3.64, 10.6], [-3.4, 2.21, 12.67], [-1.7, 7.46, 12.92], [-1.7, 3.68, 12.92], [0.0, 5.15, 13.18], [-1.7, 3.75, 15.18], [-3.4, 1.43, 15.44], [-3.4, 5.22, 15.44], [-1.7, 6.69, 15.69], [-3.4, 5.28, 17.7], [-1.7, 2.97, 17.96], [-1.7, 6.75, 17.96], [0.0, 0.66, 18.21], [-1.7, 6.81, 20.22], [-3.4, 4.5, 20.47], [-3.4, 0.72, 20.47], [-1.7, 2.19, 20.73], [-3.39, 0.79, 22.73], [-1.7, 6.04, 23.06], [-1.69, 2.27, 23.03], [0.0, 3.75, 23.39], [-1.68, 2.3, 25.28], [-3.44, 0.03, 25.47], [-3.52, 3.68, 25.54], [-1.87, 5.03, 26.35], [-0.0, 6.62, 7.64], [-8.5, 4.29, 7.33], [-8.51, 0.46, 7.92], [-6.81, 2.03, 8.03], [-8.51, 0.63, 10.1], [-10.21, 5.85, 10.31], [-0.0, 2.18, 10.31], [-8.51, 3.64, 10.6], [-10.21, 2.21, 12.67], [-8.51, 7.46, 12.92], [-8.51, 3.68, 12.92], [-6.81, 5.15, 13.18], [-8.51, 3.75, 15.18], [-10.21, 1.43, 15.44], [-10.21, 5.22, 15.44], [-8.51, 6.69, 15.69], [-10.21, 5.28, 17.7], [-8.51, 2.97, 17.96], [-8.51, 6.75, 17.96], [-6.81, 0.66, 18.21], [-8.51, 6.81, 20.22], [-10.21, 4.5, 20.47], [-10.21, 0.72, 20.47], [-8.51, 2.19, 20.73], [-0.0, 0.78, 22.75], [-8.49, 6.11, 23.11], [-8.53, 2.23, 23.0], [-6.83, 3.74, 23.17], [-8.46, 2.31, 25.21], [-0.04, 0.05, 25.67], [-10.16, 3.65, 25.69], [-8.38, 5.17, 26.01], [-4.04, 7.32, 46.3], [-3.11, 5.43, 45.33], [-5.48, 7.32, 45.19], [-5.75, 5.42, 45.38], [-6.95, 7.31, 44.05], [-4.43, 7.31, 43.73], [-5.61, 5.43, 42.52], [-3.03, 7.31, 42.57], [-3.03, 5.42, 42.55], [-4.26, 7.31, 41.15], [-6.82, 7.31, 41.26], [-8.14, 5.42, 39.86], [-5.59, 7.31, 39.86], [-5.59, 5.42, 39.87], [-6.87, 7.31, 38.52], [-4.32, 7.31, 38.52], [-5.59, 5.42, 37.17], [-8.14, 7.31, 37.17], [-8.14, 5.42, 37.17], [-4.32, 7.31, 35.82], [-6.87, 7.31, 35.82], [-8.14, 5.42, 34.48], [-5.59, 7.31, 34.48], [-5.59, 5.42, 34.48], [-6.79, 7.29, 33.04], [-4.24, 7.38, 33.21], [-5.63, 5.41, 31.71], [-8.14, 7.28, 31.76], [-8.2, 5.42, 31.86], [-4.48, 7.4, 30.63], [-7.01, 7.2, 30.19], [-8.24, 5.37, 28.35], [-5.48, 7.27, 29.17], [-5.62, 5.41, 28.88], [-4.1, 7.41, 28.0], [-9.14, 7.32, 46.3], [-8.22, 5.43, 45.33], [-0.37, 7.32, 45.19], [-0.64, 5.42, 45.38], [-1.85, 7.31, 44.05], [-9.54, 7.31, 43.73], [-0.5, 5.43, 42.52], [-8.14, 7.31, 42.57], [-8.13, 5.42, 42.55], [-9.36, 7.31, 41.15], [-1.72, 7.31, 41.26], [-3.04, 5.42, 39.86], [-0.49, 7.31, 39.86], [-0.48, 5.42, 39.87], [-1.76, 7.31, 38.52], [-9.42, 7.31, 38.52], [-0.49, 5.42, 37.17], [-3.04, 7.31, 37.17], [-3.04, 5.42, 37.17], [-9.42, 7.31, 35.82], [-1.76, 7.31, 35.82], [-3.04, 5.42, 34.48], [-0.49, 7.31, 34.48], [-0.48, 5.42, 34.48], [-1.69, 7.29, 33.05], [-9.33, 7.37, 33.22], [-0.51, 5.42, 31.74], [-3.05, 7.27, 31.76], [-3.12, 5.42, 31.88], [-9.57, 7.42, 30.68], [-1.92, 7.15, 30.22], [-2.95, 5.42, 28.44], [-0.36, 7.31, 29.25], [-0.41, 5.44, 29.05], [-9.2, 7.43, 28.04], [-4.04, 3.53, 46.3], [-3.11, 1.65, 45.33], [-5.48, 3.53, 45.19], [-5.75, 1.64, 45.38], [-6.95, 3.53, 44.05], [-4.43, 3.53, 43.73], [-5.61, 1.64, 42.52], [-3.03, 3.53, 42.57], [-3.03, 1.64, 42.55], [-4.26, 3.53, 41.15], [-6.82, 3.53, 41.26], [-8.14, 1.64, 39.86], [-5.59, 3.53, 39.86], [-5.59, 1.64, 39.87], [-6.87, 3.53, 38.52], [-4.32, 3.53, 38.52], [-5.59, 1.64, 37.17], [-8.14, 3.53, 37.17], [-8.14, 1.64, 37.17], [-4.32, 3.53, 35.82], [-6.87, 3.53, 35.82], [-8.14, 1.64, 34.48], [-5.59, 3.53, 34.48], [-5.59, 1.64, 34.48], [-6.81, 3.56, 33.05], [-4.26, 3.47, 33.18], [-5.58, 1.64, 31.87], [-8.14, 3.57, 31.75], [-8.04, 1.65, 31.74], [-4.45, 3.44, 30.56], [-7.0, 3.65, 30.18], [-8.22, 1.65, 29.19], [-5.46, 3.55, 29.11], [-5.85, 1.65, 28.92], [-4.07, 3.42, 27.87], [-9.14, 3.53, 46.3], [-8.22, 1.65, 45.33], [-0.37, 3.53, 45.19], [-0.64, 1.64, 45.38], [-1.85, 3.53, 44.05], [-9.54, 3.53, 43.73], [-0.5, 1.64, 42.52], [-8.14, 3.53, 42.57], [-8.13, 1.64, 42.55], [-9.36, 3.53, 41.15], [-1.72, 3.53, 41.26], [-3.04, 1.64, 39.86], [-0.49, 3.53, 39.86], [-0.48, 1.64, 39.87], [-1.76, 3.53, 38.52], [-9.42, 3.53, 38.52], [-0.49, 1.64, 37.17], [-3.04, 3.53, 37.17], [-3.04, 1.64, 37.17], [-9.42, 3.53, 35.82], [-1.76, 3.53, 35.82], [-3.04, 1.64, 34.48], [-0.49, 3.53, 34.48], [-0.48, 1.64, 34.48], [-1.71, 3.55, 33.06], [-9.36, 3.48, 33.18], [-0.48, 1.64, 31.89], [-3.05, 3.57, 31.75], [-2.94, 1.64, 31.72], [-9.54, 3.43, 30.58], [-1.91, 3.68, 30.21], [-3.11, 1.63, 29.17], [-0.43, 3.52, 29.2], [-0.74, 1.6, 29.1], [-9.48, 3.38, 27.85]], "largest_force_eV_per_A": 0.06}, "notes_on_the_results": {"warnings": ["In the slab of LaAlO₃, the elements' potentials have shifted from the bulk's by amounts that differ by 0.31 eV, and their mean places its edges.", "LaAlO₃'s bare levels, and so the dipole, are those of its partly filled plane, and may be far from a real surface's. So may the line-up, where the crystals hardly bond."]}, "run_times": ["structure search with the learned potential PET-MAD and D3 (236 atoms): 393 s on 16 vCPUs (AMD EPYC).", "r²SCAN+rVV10 potentials and edges of a bulk crystal in our DFT code, 2 runs (4 to 5 atoms): 4 to 5 s each on 16 vCPUs (AMD EPYC).", "HSE06 band edges of a bulk crystal in our DFT code (4 atoms): 40 s on 16 vCPUs (AMD EPYC).", "HSE06 band edges of a bulk crystal in our DFT code (5 atoms): 5 s on 16 vCPUs (AMD EPYC).", "r²SCAN+rVV10 relaxation of a slab in our DFT code, 3 runs (96 to 236 atoms): 67 to 1,144 s each on 16 vCPUs (AMD EPYC, Intel Xeon).", "r²SCAN+rVV10 single point of a slab in our DFT code, 3 runs (96 to 236 atoms): 32 to 400 s each on 16 vCPUs (AMD EPYC, Intel Xeon)."]}